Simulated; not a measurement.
{"film": "amorphous In–Ga–Zn oxide (In:Ga:Zn = 5:1:6)", "defect": "one F in place of an O", "series": "F atoms in place of O in amorphous In–Ga–Zn oxide (In:Ga:Zn = 5:1:6), from site to site", "method": "Plane-wave PAW DFT in our DFT code, at the one k-point (¼, ¼, ¼) and at the film's own fixed lattice. r²SCAN found the structures, with the middle of a smooth cutoff at 330 eV in the searches and then at 540 eV. HSE06, DD-PBE0 and HISS are single points at those structures, at 510 eV. DD-PBE0 has 1/ε∞ = 0.256 of exact exchange, by the film's calculated ε∞, and HISS is a double range-separated hybrid. An even number of electrons was relaxed without spin, and then tested for a lower magnetic state in r²SCAN, but not in the hybrids. \"HSE06, relaxed\" is no single point, but has each structure converged again in HSE06. At each charge DFT relaxed starting structures about the site. Where a first round of those gave a form of the wanted sort, with an even number of electrons, a learned potential proposed more. The lowest form of that sort was taken, which needn't be the lowest in the cell. Where hops were searched, it then settled, step by step, into any lower minimum that it reaches with its charge kept, either over less than 0.2 eV or, if that minimum is no hop away, by a way no higher than its lowest hop. The film wasn't annealed about it. At +1 it's the ion F⁻ at the chosen O's site, or within 2.5 Å of it. At −1, r²SCAN searched for a form that traps two further electrons on metals, of which one lies within 4.2 Å of that site or of the ion. Where there is none, or the level (+1/−1) lies over the conduction edge, it's a shallow donor as far as this search shows, and any such trap is at most metastable. Its starts had the ion at or beside its site, so that form and level are for an ion that has had no time to diffuse away. Parting into a neutral vacancy and a distant ion is often lower, and is estimated apart, where both were calculated. That adds the vacancy's formation energy to that of the added ion that is its cell's lowest in r²SCAN, with no interaction or barrier. Charge 0 wasn't searched, since all three traps of one electron that we tested gave it to the band in a larger cell. A hop moves the defect by over 1.5 Å, or changes which anions are bonded to each other. It keeps its charge all the way, and in r²SCAN has a barrier back of at least 0.15 eV. Ways on which the charge leaves for a band weren't aimed at, and don't count. A move of under 2.5 Å counts only if the ion both loses a metal and gains one. Changing places with an O was hardly searched. A hop may only cross the void that it's in, and leaving that can take several times as much, so the lowest doesn't show how mobile it is. Its hops were aimed at places between the film's atoms. Most leave its own site vacant, though an O may move in. Those by way of a second vacancy, which may be far lower, weren't searched. A hop's barrier is r²SCAN's highest saddle over the start, with no zero-point energy or correction for images. Where it has several, those within 0.1 eV of that one were tested too, and some lower ones, as where its prefactor is large. Its rate adds the waiting time over any of them that lengthens the wait by a quarter or more in some method. An untested one may still be the slowest. A rate is along that one way, and counts no time in any minimum but the start. A hop's end may fall further. A single hop may be undone, so these aren't the activation energies of diffusion. Climbing-image nudged elastic bands (NEBs) ran towards the likeliest neighbouring minima. A saddle was sought at each hump, and any that converged was relaxed down both sides, until saddles, or NEBs with no hump, joined the two ends, or a few rounds had run. The lowest hops found are given, with each sort of end in turn. Rates are from harmonic transition-state theory with quantum modes and no thermal expansion, times Skodje and Truhlar's tunnelling factor for a parabolic barrier. A prefactor is one saddle's rate divided by exp(−barrier/kT), so it includes the zero-point energy, which the barrier leaves out. Every method's rate has r²SCAN's prefactor, in which any other mode within 15 cm⁻¹ of zero counts as 15. The modes are the whole cell's, at the lower cutoff. Structures and charges are r²SCAN's. A way that was still unjoined after a few rounds of NEBs was dropped, unless those put it under every joined hop, in which case more were run. In, Ga and Zn count as bonded to O, F or N within 2.65, 2.35 and 2.5 Å, and to Cl within 0.35 more. Two anions are bonded within 2.1 Å, or 2.3 with Cl. A metal's count of O leaves out an added O₂. Its bond to O is broken or made if it passes that length by 0.15 Å on both sides.", "film's_making": "The film is modelled by 7 cubic, periodic and stoichiometric cells of 162 atoms, with no surface and no hydrogen of their own. A learned potential cooled each from a melt, at 10 K/ps from 1,900 to 700 K, at no pressure. 1 more of this film's cells was dropped for beginning to crystallise. r²SCAN relaxed the cells to zero pressure, though a cube keeps a shear stress of about 1 GPa, and aged them: it put a vacancy (neutral, and +2) or a proton at each O, or a hydride beside each metal atom, relaxed, undid that and relaxed again, and kept any form that was over 0.04 eV lower with no O–O or metal–metal bond. A wider search can still find lower ones. A sputtered or ALD film isn't made so, and its structure may differ.", "known_errors": "At 14 sites of seven such defects in two compositions, r²SCAN's search was repeated with about twice the starts and paths. Two, of F and Cl in an O's place, found lower starts and hadn't ended. Of the others' 14 lowest barriers, eight stayed within 0.05 eV, and six fell, by 3 to 23%, so a lower hop is often missed. Converged again in cells four times as large, in r²SCAN at the lower cutoff, 13 barriers moved by 0.06 eV (root mean square; 4% of their mean), and one of them by about 20%. Another, which moves 26 atoms, didn't converge there. At the same structures, 94 r²SCAN barriers, none of them O₂'s, differed in VASP by 0.05 eV (root mean square; 4% of their mean), and the oxide ion's by 9%. Against the RPA at the same structures, 131 barriers of F, Cl, N₂ and the oxide ion differed by 8% in r²SCAN, 4% in HSE06, 5% in DD-PBE0 and 14% in HISS (root mean squares, over their mean of 1.3 eV). These defects' prefactors weren't tested, and nor was the harmonic approximation.", "lab_check": "We know of no measured barrier or rate that is surely this defect's, so these values are unchecked.", "cell": {"atoms": "In30 Ga6 Zn36 O90", "side_Å": 12.73, "film's_density_g/cm³": 6.14}, "site": "cell 7, site 121 (In2Ga), an O that was chosen at random, apart from its cell's others", "charges": [{"charge": "+1", "start": {"it_is": "a fluoride ion", "its_anions": [{"atom": "F", "its_metals_(and_how_many_O_each_has)": "Ga at 1.99 Å (4 O), In at 2.19 Å (4 O), In at 2.37 Å (4 O)", "Bader_charge_e": -0.79}]}, "search": "18 relaxations at neighbouring places, 9 NEBs and 12 saddles, some of which may be the same", "hops": [{"hop": "F moves to another place", "its_move_Å": 3.31, "its_metals": {"kept": "In", "lost": "InGa", "gained": "In"}, "from_its_site_at_the_start_and_the_end_Å": [0.3, 3.6], "an_O_ends_within_1_Å_of_where_it_was": false, "saddles_on_the_way": 1, "film's_change": {"furthest_move": "F by 3.31 Å", "move_over_0.5_Å": "1 F and 2 O", "bonds_broken": "1 Zn–O"}, "saddle": {"its_unstable_mode_moves_most": "F", "its_anions": [{"atom": "F", "its_metals_(and_how_many_O_each_has)": "In at 2.05 Å (4 O), Zn at 2.28 Å (4 O)", "Bader_charge_e": -0.8}], "atoms_within_3.5_Å_of_the_moving_F_xyz": "F 0.00 0.00 0.00; In 2.00 0.10 0.44; Zn -0.34 -1.89 1.22; O -1.68 0.02 -1.88; O -2.14 -0.86 1.36; O 1.74 2.03 -0.30; In -0.11 2.74 0.16; O 1.40 -1.46 1.89; In -0.75 -1.74 -2.19; O -0.90 -2.80 -0.42; In -3.13 -0.20 -0.30; O -1.17 2.43 1.86", "imaginary_wavenumber_cm⁻¹": 102}, "end": {"it_is": "a fluoride ion", "its_anions": [{"atom": "F", "its_metals_(and_how_many_O_each_has)": "In at 2.12 Å (4 O), In at 2.17 Å (4 O)", "Bader_charge_e": -0.79}]}, "end_over_the_start_eV": {"r²SCAN": 0.8, "HSE06": 0.81, "DD-PBE0": 0.81, "HISS": 0.77, "HSE06, relaxed": 0.79}, "barrier_eV": {"r²SCAN": 1.0, "HSE06": 0.95, "DD-PBE0": 0.95, "HISS": 0.86, "HSE06, relaxed": 0.94}, "barrier's_range_across_methods": {"eV": 0.14, "percent_of_their_mean": 15}, "zero-point_change_eV": 0.03, "rates": {"100 °C": {"prefactor_THz": 7.0, "log10_of_the_rate_per_second": {"r²SCAN": -0.6, "HSE06": 0.0, "DD-PBE0": 0.1, "HISS": 1.2, "HSE06, relaxed": 0.1}, "range_in_decades": 1.9}, "250 °C": {"prefactor_THz": 8.7, "log10_of_the_rate_per_second": {"r²SCAN": 3.3, "HSE06": 3.8, "DD-PBE0": 3.8, "HISS": 4.7, "HSE06, relaxed": 3.9}, "range_in_decades": 1.3}, "400 °C": {"prefactor_THz": 9.6, "log10_of_the_rate_per_second": {"r²SCAN": 5.5, "HSE06": 5.9, "DD-PBE0": 5.9, "HISS": 6.6, "HSE06, relaxed": 5.9}, "range_in_decades": 1.0}}}], "barriers_of_the_other_hops_that_were_found,_in_r²SCAN_at_the_lower_cutoff_eV": [1.19, 1.41, 1.47], "notes": ["r²SCAN's search also met a minimum 0.53 eV under the start, with the defect 3.0 Å away and 4 of the atoms moved by over 0.5 Å."]}], "note_on_the_runs": "A run of rough relaxations has up to four, with the time of all and the steps of the longest.", "run_times": ["rough r²SCAN relaxations of a search, in our DFT code, 5 runs (162 atoms): 325 to 1,493 s each on 4 vCPUs (AMD EPYC, Intel Xeon).", "rough r²SCAN bands, with their saddles and descents, in our DFT code, 9 runs (162 atoms): 585 to 3,527 s each on 4 vCPUs (AMD EPYC, Intel Xeon).", "r²SCAN saddle search and single point, in our DFT code (162 atoms): 356 s on 8 vCPUs (AMD EPYC).", "single points in HSE06, DD-PBE0, HISS, with the search for lower states, in our DFT code, 2 runs (162 atoms): 936 to 1,837 s each on 16 vCPUs (Intel Xeon).", "HSE06 saddle search and single point, in our DFT code (162 atoms): 1,823 s on 16 vCPUs (Intel Xeon).", "r²SCAN relaxation and single point, in our DFT code (162 atoms): 291 s on 8 vCPUs (AMD EPYC).", "HSE06 relaxation and single point, in our DFT code (162 atoms): 1,152 s on 16 vCPUs (Intel Xeon).", "the whole cell's rough r²SCAN force constants, by finite differences, in our DFT code, 2 runs (162 atoms): 185 to 189 s each on one H100."]}